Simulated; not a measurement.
{"series": "Core-level shifts of the host's atoms around a guest on a site of Ge next to Bi on a site of Ge in germanium", "what_changes": "the guest and the charge, and with them at times the shape or the kind of site", "about": "These values are gathered from the members' own records, and the series may have further members that aren't given here. A pair of members is compared in the methods that have both. The methods disagree on it if two put it in opposite orders, each by more than any stated margin, and it's otherwise too close to tell if one is within that margin. Signs are counted likewise. A percentage is null where the mean size is within the margin. Agreement between methods doesn't show that they're right.", "quantities": [{"quantity": "the Ge 2p shift of the defect's own Ge, or else of the one whose bonds it changes most, or if our count of bonds finds none, of the one within 5.5 Å that has the largest initial-state shift, against its own site in the perfect crystal (or, if it's on none, the mean of the sites), in eV", "methods_and_checks": ["Each is a ΔSCF shift in VASP, with a whole core hole, on r²SCAN's structure in a cell of 216 sites, and is positive for a higher binding energy. A small v is a vacancy. This method missed its lab check: r²SCAN's shifts of hosts' atoms were a mean 56% off those measured for the same bonds at surfaces, at interfaces and in films, mostly too large at charged defects and too small at neutral ones, and its shifts of guests were 89% off. That of Si–H in silicon had the wrong sign, and no metal's line was checked. With one k-point, atoms that should be alike beside a deep defect in silicon can differ in their places and shifts, and the most shifted of them is the one given. This host's narrow gap probably gives it the same error."], "members": [{"member": "Al_Ge–Bi_Ge(0)", "note": "The Ge is on or near a site of its own, 2.4 Å from the nearest part of the defect, and has 1 Al at 2.42 Å and 3 Ge at 2.44 Å.", "r²SCAN": -0.37, "HSE06": -0.37, "PBEsol": -0.33}, {"member": "As_Ge–Bi_Ge(0)", "note": "The Ge is on or near a site of its own, 2.4 Å from the nearest part of the defect, and has 1 As at 2.44 Å and 3 Ge at 2.45 to 2.46 Å.", "r²SCAN": 0.05, "HSE06": 0.06, "PBEsol": 0.04}, {"member": "B_Ge–Bi_Ge(0)", "note": "The Ge is on or near a site of its own, 2.7 Å from the nearest part of the defect, and has 3 Ge at 2.44 to 2.45 Å and 1 Bi at 2.70 Å.", "r²SCAN": 0.11, "HSE06": 0.12, "PBEsol": 0.1}, {"member": "Bi_Ge–Bi_Ge(0)", "note": "The Ge is on or near a site of its own, 2.7 Å from the nearest part of the defect, and has 3 Ge at 2.42 to 2.48 Å and 1 Bi at 2.66 Å.", "r²SCAN": -0.21, "HSE06": -0.21, "PBEsol": -0.17}], "agreement": {"margin": 0.1, "all methods": {"on_each_member's_sign": {"agree": 2, "disagree": 0, "too_close_to_tell": 2}, "on_each_pair's_order": {"agree": 5, "disagree": 0, "too_close_to_tell": 1}}, "HSE06 against r²SCAN": {"on_each_member's_sign": {"agree": 3, "disagree": 0, "too_close_to_tell": 1}, "on_each_pair's_order": {"agree": 5, "disagree": 0, "too_close_to_tell": 1}, "mean_difference": 0.005, "mean_absolute_difference_as_percent_of_the_mean_size": 2.7, "mean_absolute_difference_in_changes_between_members_as_percent_of_their_mean_size": 2.4}, "PBEsol against r²SCAN": {"on_each_member's_sign": {"agree": 2, "disagree": 0, "too_close_to_tell": 2}, "on_each_pair's_order": {"agree": 5, "disagree": 0, "too_close_to_tell": 1}, "mean_difference": 0.015, "mean_absolute_difference_as_percent_of_the_mean_size": 13.5, "mean_absolute_difference_in_changes_between_members_as_percent_of_their_mean_size": 11.8}}}]}